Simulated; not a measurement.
{"series": "Competing phases: perovskite ATiO₃ with 2 Nd for A and 2 Al for Ti in 8 formula units, with its cations in a quasi-random order, stress-free", "what_changes": "A", "about": "These values are gathered from the members' own records, and the series may have further members that aren't given here. A pair of members is compared in the methods that have both. The methods disagree on it if two put it in opposite orders, each by more than any stated margin, and it's otherwise too close to tell if one is within that margin. Signs are counted likewise. A percentage is null where the mean size is within the margin. Agreement between methods doesn't show that they're right.", "quantities": [{"quantity": "its energy over the compounds into which it could split, in meV per formula unit", "methods_and_checks": ["DFT in VASP at 0 K, in small ordered cells, from structures that the learned potential PET-MAD proposed. Each functional has its own relaxations, but for HSE06, which is on the r²SCAN+rVV10 structures. For such cells it has no check against measurements. A doped cell is one arrangement in one shape of cell, either of which can decide the sign of a change."], "members": [{"member": "Ba", "note": "As the cell repeats, its added Nd and Al atoms form endless rows of sites under 4 Å apart. ", "r²SCAN+rVV10": 184.7, "PBEsol": 162.9, "LDA": 158.1, "HSE06": 195.4}, {"member": "Ca", "note": "As the cell repeats, its added Nd and Al atoms form endless rows of sites under 4 Å apart. ", "r²SCAN+rVV10": 49.0, "PBEsol": 36.5, "LDA": 44.5}, {"member": "Sr", "note": "As the cell repeats, its added Nd and Al atoms form endless rows of sites under 4 Å apart. ", "r²SCAN+rVV10": 67.3, "PBEsol": 54.3, "LDA": 48.7, "HSE06": 72.3}], "agreement": {"margin": 1.5, "all methods": {"on_each_member's_sign": {"agree": 3, "disagree": 0}, "on_each_pair's_order": {"agree": 3, "disagree": 0}}, "PBEsol against r²SCAN+rVV10": {"on_each_member's_sign": {"agree": 3, "disagree": 0}, "on_each_pair's_order": {"agree": 3, "disagree": 0}, "mean_difference": -15.8, "mean_absolute_difference_as_percent_of_the_mean_size": 15.7, "mean_absolute_difference_in_changes_between_members_as_percent_of_their_mean_size": 6.9}, "LDA against r²SCAN+rVV10": {"on_each_member's_sign": {"agree": 3, "disagree": 0}, "on_each_pair's_order": {"agree": 3, "disagree": 0}, "mean_difference": -16.6, "mean_absolute_difference_as_percent_of_the_mean_size": 16.5, "mean_absolute_difference_in_changes_between_members_as_percent_of_their_mean_size": 16.3}, "HSE06 against r²SCAN+rVV10": {"on_each_member's_sign": {"agree": 2, "disagree": 0}, "on_each_pair's_order": {"agree": 1, "disagree": 0}, "mean_difference": 7.85, "mean_absolute_difference_as_percent_of_the_mean_size": 6.2, "mean_absolute_difference_in_changes_between_members_as_percent_of_their_mean_size": 4.9}}}]}